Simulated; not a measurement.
{"material": "amorphous Si₈₂Mg₁₈ oxynitride with 38% N", "family": "silicate, aluminate and oxynitride glasses", "design": {"Al": 0, "Mg": 18, "Sr": 0, "La": 0, "Y": 0, "Sc": 0, "Ta": 0, "Ti": 0, "nitrogen": 38}, "nominal_atomic_percent": {"Si": 32.42, "Mg": 7.12, "O": 37.49, "N": 22.98}, "method": "One small cell of this glass, which a learned potential quenched from the melt. r²SCAN in the DFT code relaxed the atoms without spin, in a cell whose volume the potential had set, and HSE06 was run on the result. A gap lies between a cell's highest filled and lowest empty levels at Γ, so tail and defect states count. The formation energy is from the elements' crystals and O₂ and N₂ molecules, with no correction. The quench is many orders of magnitude faster than any real melt's, and the glass has no hydrogen or pores, so a deposited film may be denser or lighter. This composition may crystallise, unmix or lose nitrogen when it is really melted.", "check_against_measurements": "None of these values has been checked against measurements.", "atoms_in_the_cell": {"Mg": 6, "N": 18, "O": 29, "Si": 25}, "shows_crystalline_order": false, "formation_energy_ev_per_atom": -2.093, "r2scan_gap_ev": 3.099, "hse06_gap_ev": 4.044, "relaxation": {"converged": true, "steps": 6, "energy_change_ev": -0.105, "largest_force_left_ev_per_angstrom": 0.021}, "structure_from_the_learned_potential": {"cubic_cell_side_angstrom": 9.91, "positions_angstrom": {"Mg": [[4.719, 2.307, 4.502], [4.053, 1.649, 7.72], [6.088, 8.884, 8.094], [9.625, 6.745, 4.164], [0.164, 8.217, 7.612], [7.852, 6.189, 6.477]], "N": [[6.705, 9.374, 6.111], [9.42, 3.175, 1.429], [7.874, 0.176, 8.469], [2.53, 5.806, 7.032], [9.258, 1.467, 3.87], [6.037, 7.251, 0.54], [3.136, 8.153, 3.161], [9.243, 0.498, 0.974], [1.199, 5.351, 4.477], [9.329, 2.609, 8.781], [8.21, 1.987, 6.254], [2.592, 4.531, 2.039], [3.058, 6.992, 0.665], [3.827, 7.85, 5.493], [4.034, 5.123, 9.348], [5.827, 8.333, 3.501], [6.995, 2.318, 0.417], [6.669, 3.593, 4.71]], "O": [[7.567, 4.243, 7.176], [1.762, 0.134, 4.893], [1.544, 1.507, 2.406], [7.787, 6.011, 4.477], [8.024, 8.137, 2.013], [9.812, 6.605, 6.426], [7.94, 5.147, 0.071], [5.185, 5.803, 3.809], [3.045, 3.198, 7.673], [6.103, 9.879, 1.35], [5.412, 2.255, 6.485], [9.483, 9.693, 6.293], [4.222, 1.858, 1.338], [3.188, 3.389, 4.427], [6.574, 1.132, 3.998], [8.937, 7.693, 9.685], [5.092, 4.829, 6.835], [2.042, 8.493, 7.458], [7.165, 7.008, 8.057], [5.063, 0.682, 9.007], [0.8, 8.118, 1.607], [0.264, 4.058, 6.715], [7.019, 4.44, 2.31], [9.692, 8.613, 3.953], [4.433, 7.574, 8.182], [2.756, 9.692, 0.886], [4.334, 0.34, 4.665], [1.238, 4.757, 9.691], [1.848, 2.203, 0.019]], "Si": [[0.119, 0.027, 4.715], [2.429, 8.249, 1.596], [5.958, 9.633, 4.647], [2.646, 5.262, 0.577], [4.509, 7.3, 3.955], [8.339, 1.338, 9.577], [2.634, 1.382, 1.181], [9.274, 8.675, 1.108], [7.773, 2.112, 4.595], [3.158, 7.441, 7.037], [7.794, 3.783, 1.036], [6.414, 8.389, 1.874], [8.912, 3.203, 7.246], [4.493, 6.769, 9.664], [3.649, 4.647, 7.716], [6.682, 5.048, 3.776], [3.064, 9.152, 4.587], [5.573, 1.271, 0.528], [2.313, 4.43, 3.619], [1.062, 5.401, 6.177], [6.167, 3.676, 6.412], [0.582, 3.275, 0.007], [7.542, 6.701, 9.592], [7.975, 0.352, 6.813], [9.805, 1.654, 2.214]]}}, "structure_relaxed_by_dft": {"cubic_cell_side_angstrom": 9.91, "positions_angstrom": {"Mg": [[4.719, 2.3, 4.539], [4.053, 1.652, 7.731], [6.098, 8.886, 8.139], [9.631, 6.729, 4.144], [0.174, 8.222, 7.598], [7.874, 6.156, 6.473]], "N": [[6.66, 9.379, 6.153], [9.435, 3.189, 1.415], [7.885, 0.171, 8.479], [2.546, 5.808, 7.038], [9.228, 1.458, 3.854], [6.045, 7.296, 0.511], [3.117, 8.133, 3.158], [9.254, 0.505, 0.98], [1.234, 5.358, 4.48], [9.34, 2.614, 8.778], [8.192, 1.974, 6.257], [2.589, 4.588, 2.04], [3.062, 7.013, 0.638], [3.811, 7.829, 5.48], [4.056, 5.132, 9.341], [5.82, 8.319, 3.509], [7.0, 2.323, 0.419], [6.671, 3.581, 4.703]], "O": [[7.577, 4.227, 7.177], [1.734, 0.108, 4.9], [1.543, 1.517, 2.434], [7.761, 6.012, 4.47], [8.018, 8.16, 2.024], [9.83, 6.602, 6.422], [7.922, 5.152, 0.058], [5.156, 5.778, 3.775], [3.053, 3.2, 7.67], [6.101, 9.904, 1.382], [5.414, 2.259, 6.514], [9.448, 9.669, 6.275], [4.216, 1.87, 1.347], [3.214, 3.401, 4.43], [6.553, 1.119, 4.039], [8.929, 7.705, 9.695], [5.11, 4.822, 6.822], [2.053, 8.504, 7.445], [7.178, 6.989, 8.044], [5.06, 0.678, 9.028], [0.804, 8.106, 1.584], [0.265, 4.051, 6.687], [7.038, 4.46, 2.304], [9.682, 8.605, 3.931], [4.441, 7.58, 8.165], [2.754, 9.709, 0.909], [4.307, 0.325, 4.679], [1.269, 4.756, 9.652], [1.845, 2.199, 0.044]], "Si": [[0.093, 0.01, 4.707], [2.434, 8.255, 1.587], [5.932, 9.614, 4.673], [2.662, 5.273, 0.565], [4.494, 7.277, 3.951], [8.356, 1.339, 9.586], [2.634, 1.393, 1.206], [9.275, 8.678, 1.12], [7.76, 2.11, 4.604], [3.157, 7.434, 7.039], [7.793, 3.789, 1.023], [6.415, 8.406, 1.881], [8.928, 3.192, 7.231], [4.496, 6.78, 9.644], [3.664, 4.646, 7.71], [6.667, 5.041, 3.773], [3.037, 9.13, 4.581], [5.563, 1.282, 0.541], [2.349, 4.442, 3.623], [1.083, 5.399, 6.172], [6.176, 3.661, 6.417], [0.605, 3.287, 9.891], [7.544, 6.708, 9.581], [7.955, 0.349, 6.823], [9.81, 1.664, 2.215]]}}, "run_times": ["a learned potential's quench at 7 K/ps in LAMMPS, 4 melts to a run, 4 runs (399 to 402 atoms): 4,402 to 4,621 s each on 4 vCPUs (AMD EPYC).", "a learned potential's quench of 6 small cells in LAMMPS (78 atoms): 342 s on 4 vCPUs (AMD EPYC).", "r²SCAN relaxation, 6 runs (78 to 79 atoms): 23 to 65 s each on 16 vCPUs (AMD EPYC, Intel Xeon).", "r²SCAN single point, 6 runs (78 to 79 atoms): 5 to 9 s each on 16 vCPUs (AMD EPYC).", "HSE06 single point, 6 runs (78 to 79 atoms): 12 to 45 s each on 16 vCPUs (AMD EPYC, Intel Xeon)."]}